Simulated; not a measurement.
{"formula": "Ca5Ga2P6", "space_group": "Pbam", "property": "effective masses", "method": {"name": "r²SCAN without spin–orbit coupling or phonons, as the bare bands' conductivity masses, averaged over each edge's carriers at 300 K", "program": "The DFT code and BoltzTraP2 26.3.1"}, "notes": ["A carrier's mass is the harmonic mean over directions.", "The distance to the next band is the least at one k-point, among the states within 0.1 eV of the edge.", "Spin–orbit coupling splits a degenerate valence top, and can make the holes' density-of-states mass lighter.", "Coordinates of k are in the reciprocal axes of the conventional cell."], "caution": "Some of these results are doubtful; see the notes after them.", "structure": {"cell": {"a": 11.118, "b": 12.781, "c": 4.01}, "sites": [["Ca", "2a", 0, 0, 0], ["Ca", "4g", 0.0866, 0.2547, 0], ["Ca", "4g", 0.177, 0.5133, 0], ["Ga", "4h", 0.174, 0.7124, 0.5], ["P", "4g", 0.161, 0.8158, 0], ["P", "4h", 0.0153, 0.413, 0.5], ["P", "4h", 0.1569, 0.1002, 0.5]], "relaxed_in": "r²SCAN", "starting_structure": "a guess, made by putting other elements into another crystal's structure, and relaxing or resizing it with learned potentials"}, "values": {"electron_mass_mₑ": 0.39, "electron_masses_by_direction_mₑ": {"along c": 0.2, "along b": 0.56, "along a": 1.1}, "electron_density_of_states_mass_mₑ": 0.77, "effective_density_of_conduction_states_at_300_K_per_cm3": 1.7e+19, "conduction_bottom_at": "near k = (0, 0.44, 0)", "distance_to_the_next_conduction_band_eV": 0.0, "hole_mass_mₑ": 0.6, "hole_masses_by_direction_mₑ": {"along c": 0.23, "along b": 1.7, "along a": 47}, "hole_density_of_states_mass_mₑ": 2.4, "effective_density_of_valence_states_at_300_K_per_cm3": 9.1e+19, "valence_top_at": "near k = (0, 0.44, 0)", "distance_to_the_next_valence_band_eV": 0.0}, "ground_state": {"method": "r²SCAN", "program": "dft", "energy_above_hull_meV_per_atom": 0, "magnetic_order": "none"}, "notes_on_the_results": {"notes": ["Two bands meet at the valence top, to within 5 meV.", "The gap of these bands, 0.54 eV, is well under HSE06's with spin–orbit coupling, 0.95, so a light band's mass is probably too light.", "The remaining notes are on the crystal's structure and ground state.", "At its size, the gap in r²SCAN is typically 20 to 40% too narrow, by our tests, and can be under half the real one."], "on_the_method": {"known_error": "These bands' gap is far from HSE06's, which our tests don't cover, and a light band's mass can then be off by a factor of two or more."}}, "run_times": {"this_property": ["r²SCAN single point with band energies, 6 runs (26 atoms, 48 k-points): from 14 s (bands at 28 k-points) to 63 s (bands at 320 k-points) on 16 vCPUs (AMD EPYC), summing to 3.6 min.", "r²SCAN single point with band energies (26 atoms, 48 k-points, bands at 1 k-point): 22 s on 4 vCPUs (AMD EPYC).", "BoltzTraP2, band interpolation and Boltzmann transport (26 atoms, 5 bands, 482 irreducible k-points): 7 s on 4 vCPUs (AMD EPYC).", "Together these used 59 vCPU-minutes."]}}